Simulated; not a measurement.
{"series": "Adsorption of CO on monoclinic ZrO₂(001)", "what_changes": "how the surface is ended", "about": "These values are gathered from the members' own records, and the series may have further members that aren't given here. A pair of members is compared in the methods that have both. The methods disagree on it if two put it in opposite orders, each by more than any stated margin, and it's otherwise too close to tell if one is within that margin. Signs are counted likewise. A percentage is null where the mean size is within the margin. Agreement between methods doesn't show that they're right.", "quantities": [{"quantity": "adsorption energy, in eV", "methods_and_checks": ["Plane-wave PAW DFT, with one adsorbate in a periodic slab's cell. A learned potential proposed the poses, r²SCAN+rVV10 relaxed the best, and the other functionals took its lowest structure, which they relaxed again on metals and left as it was elsewhere, so another form may be lower in them. Each value is for the lowest structure found in which the adsorbate stays whole, counted from the clean slab and the free adsorbate, and is negative for binding. A member that reacted in every start, or in effect in its lowest structure, is missing. Reactions weren't searched for and no barrier was calculated, so a member with no remark on a lower product may be only metastable too. Members can also differ in their cell, as each one's coverage shows, and unlike surfaces in their slab's thickness and in how fully they're ended."], "members": [{"member": "bare monoclinic ZrO₂(001)", "note": "0.9 per nm²; O bonded to the surface's Zr at 2.12 Å, with 1 Zr–O bond of the slab opened; counted from a metastable form of the clean slab", "r²SCAN+rVV10": -1.37, "rev-vdW-DF2": -1.12, "RPBE-D3": -0.67, "HSE06-D3": -1.48, "ωB97M-V": -1.14}, {"member": "fluorinated monoclinic ZrO₂(001), with 7.5 bridging F per nm²", "note": "0.9 per nm²; C bonded to the surface's Zr at 2.58 Å; its class is unchecked against measurements", "r²SCAN+rVV10": -0.57, "rev-vdW-DF2": -0.49, "RPBE-D3": -0.37, "HSE06-D3": -0.54, "ωB97M-V": -0.53}, {"member": "hydroxylated monoclinic ZrO₂(001), with 7.5 bridging OH per nm²", "note": "0.9 per nm²; C bonded to the surface's Zr at 2.58 Å; its class is unchecked against measurements", "r²SCAN+rVV10": -0.41, "rev-vdW-DF2": -0.34, "RPBE-D3": -0.19, "HSE06-D3": -0.36, "ωB97M-V": -0.34}], "agreement": {"margin": 0.05, "all methods": {"on_each_member's_sign": {"agree": 3, "disagree": 0}, "on_each_pair's_order": {"agree": 3, "disagree": 0}}, "rev-vdW-DF2 against r²SCAN+rVV10": {"on_each_member's_sign": {"agree": 3, "disagree": 0}, "on_each_pair's_order": {"agree": 3, "disagree": 0}, "mean_difference": 0.133, "mean_absolute_difference_as_percent_of_the_mean_size": 17.0, "mean_absolute_difference_in_changes_between_members_as_percent_of_their_mean_size": 18.8}, "RPBE-D3 against r²SCAN+rVV10": {"on_each_member's_sign": {"agree": 3, "disagree": 0}, "on_each_pair's_order": {"agree": 3, "disagree": 0}, "mean_difference": 0.373, "mean_absolute_difference_as_percent_of_the_mean_size": 47.7, "mean_absolute_difference_in_changes_between_members_as_percent_of_their_mean_size": 52.1}, "HSE06-D3 against r²SCAN+rVV10": {"on_each_member's_sign": {"agree": 3, "disagree": 0}, "on_each_pair's_order": {"agree": 3, "disagree": 0}, "mean_difference": -0.01, "mean_absolute_difference_as_percent_of_the_mean_size": 8.1, "mean_absolute_difference_in_changes_between_members_as_percent_of_their_mean_size": 16.7}, "ωB97M-V against r²SCAN+rVV10": {"on_each_member's_sign": {"agree": 3, "disagree": 0}, "on_each_pair's_order": {"agree": 3, "disagree": 0}, "mean_difference": 0.113, "mean_absolute_difference_as_percent_of_the_mean_size": 14.5, "mean_absolute_difference_in_changes_between_members_as_percent_of_their_mean_size": 19.8}}}]}